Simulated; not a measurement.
{"formula": "Mg2TaN3", "space_group": "C2/m", "property": "phonon spectrum", "method": {"name": "harmonic phonons by finite displacements in r²SCAN", "program": "Our DFT code for the forces and phonopy 4.13 for the dynamical matrices, with our own scripts for the force constants, their interpolation and the sums", "known_error": "In our tests of r²SCAN, 11 of 136 crystals with a measured structure had an imaginary mode, and in 7 crystals whose lowest mode was at 20i to 73i cm⁻¹, VASP's lay within 9 cm⁻¹ of it. Those tests had phonopy's usual interpolation, and not this one, which hasn't been tested against measurement. It's least sure for the softest sound waves, which it can make too stiff or too soft, above all in layers, chains or molecules."}, "notes": ["The force constants are from frozen waves at 6 distinct wavevectors, on a superlattice that is at least 10 Å across.", "The LO–TO splitting is from Born charges and ε∞ found by perturbation theory in our DFT code with r²SCAN.", "The optical frequencies at Γ are without the shift of the longitudinal modes.", "The zone's boundary is listed only where a wave doubles the cell.", "A negative frequency is an imaginary one.", "Wavevectors q are in the reciprocal axes of the conventional cell. After ≡ comes the shortest equivalent one.", "The values leave out spin–orbit coupling.", "The remaining notes are on the crystal's structure and ground state.", "The gap in r²SCAN is typically 20 to 30% too narrow, by our tests."], "caution": "Some of these results are doubtful; see the notes after them.", "values": {"has_imaginary_modes": true, "most_imaginary_frequency_cm-1": -39, "most_imaginary_at": "q = (1, 0, 0) ≡ (0, 1, 0)", "highest_frequency_cm-1": 745, "optical_frequencies_at_gamma_cm-1": [37, 129, 141, 205, 206, 228, 281, 283, 293, 296, 341, 351, 355, 357, 368, 375, 399, 423, 442, 447, 481, 523, 539, 543, 550, 550, 562, 569, 587, 588, 588, 721, 731], "highest_longitudinal_frequency_at_gamma_cm-1": 734, "frequencies_at_zone_boundary_cm-1": {"q = (1, 0, 0) ≡ (0, 1, 0)": [-39, 85, 119, 128, 184, 194, 219, 223, 237, 259, 301, 303, 305, 315, 341, 351, 373, 379, 401, 418, 433, 442, 457, 467, 489, 491, 515, 533, 556, 577, 591, 625, 658, 670, 734, 744], "q = (1/2, 1/2, 0)": [-32, 104, 122, 125, 190, 193, 225, 236, 253, 259, 282, 312, 316, 336, 336, 359, 363, 376, 399, 417, 424, 442, 456, 474, 498, 505, 526, 542, 562, 567, 595, 609, 664, 668, 731, 738], "q = (1/2, 1/2, 1/2)": [-24, 95, 114, 131, 184, 185, 228, 235, 238, 262, 291, 291, 321, 333, 336, 346, 372, 378, 403, 416, 422, 432, 469, 487, 489, 496, 501, 521, 545, 560, 589, 618, 654, 674, 732, 738], "q = (1, 0, 1/2) ≡ (0, 1, 1/2)": [-23, 113, 114, 132, 172, 206, 232, 242, 255, 257, 302, 307, 314, 338, 339, 353, 358, 375, 384, 415, 445, 450, 461, 485, 494, 504, 506, 509, 551, 565, 594, 610, 643, 684, 727, 733], "q = (0, 0, 1/2)": [38, 67, 68, 159, 184, 198, 210, 215, 253, 256, 273, 299, 310, 330, 341, 355, 358, 362, 378, 397, 437, 442, 466, 525, 533, 537, 539, 556, 565, 568, 590, 594, 597, 692, 729, 736]}, "dispersion_cm-1": {"(ζ, 0, 0)": {"ζ = 0": [0, 0, 0, 37, 141, 177, 205, 206, 230, 281, 293, 296, 325, 351, 354, 355, 357, 368, 396, 423, 442, 446, 481, 523, 539, 543, 549, 550, 562, 564, 587, 588, 589, 721, 722, 731], "ζ = 1/2*": [33, 94, 109, 142, 164, 213, 226, 237, 245, 261, 295, 320, 324, 337, 338, 363, 366, 380, 387, 403, 444, 448, 464, 470, 479, 481, 530, 545, 559, 573, 580, 636, 645, 676, 730, 737], "ζ = 1": [-39, 85, 119, 128, 184, 194, 219, 223, 237, 259, 301, 303, 305, 315, 341, 351, 373, 379, 401, 418, 433, 442, 457, 467, 489, 491, 515, 533, 556, 577, 591, 625, 658, 670, 734, 744]}, "(0, ζ, 0)": {"ζ = 0": [0, 0, 0, 37, 129, 194, 205, 206, 228, 283, 293, 297, 307, 341, 355, 357, 359, 375, 399, 423, 442, 447, 481, 521, 539, 543, 550, 550, 562, 569, 581, 588, 589, 720, 721, 734], "ζ = 1/2*": [-24, 67, 83, 120, 163, 179, 200, 228, 233, 268, 284, 297, 317, 327, 338, 367, 375, 384, 397, 418, 437, 442, 466, 500, 504, 517, 533, 552, 555, 567, 577, 612, 618, 701, 732, 741], "ζ = 1": [-39, 85, 119, 128, 184, 194, 219, 223, 237, 259, 301, 303, 305, 315, 341, 351, 373, 379, 401, 418, 433, 442, 457, 467, 489, 491, 515, 533, 556, 577, 591, 625, 658, 670, 734, 744]}, "(0, 0, ζ)": {"ζ = 0": [0, 0, 0, 37, 129, 141, 205, 206, 229, 281, 285, 293, 304, 351, 355, 357, 359, 368, 390, 423, 434, 442, 478, 523, 539, 543, 546, 550, 562, 568, 587, 588, 589, 708, 721, 731], "ζ = 1/4*": [37, 55, 56, 115, 156, 167, 202, 206, 245, 274, 281, 298, 305, 340, 348, 357, 358, 374, 377, 419, 431, 440, 489, 504, 514, 549, 550, 564, 568, 575, 579, 586, 588, 699, 730, 731], "ζ = 1/2": [38, 67, 68, 159, 184, 198, 210, 215, 253, 256, 273, 299, 310, 330, 341, 355, 358, 362, 378, 397, 437, 442, 466, 525, 533, 537, 539, 556, 565, 568, 590, 594, 597, 692, 729, 736]}}, "density_of_states": {"bin_width_cm-1": 40, "percent_of_modes": [2, 1, 5, 3, 4, 7, 6, 7, 8, 9, 6, 8, 7, 8, 6, 4, 2, 2, 5], "percent_imaginary": 0.8}, "mean_frequency_cm-1": null, "zero_point_energy_meV_per_atom": null, "vibrational_entropy_J_per_K_mol_atoms": null, "isochoric_heat_capacity_J_per_K_mol_atoms": null}, "structure": {"cell": {"a": 5.35, "b": 9.251, "c": 5.351, "beta": 109.64}, "sites": [["Mg", "2a", 0, 0, 0], ["Mg", "2d", 0, 0.5, 0.5], ["Mg", "4g", 0, 0.3372, 0], ["Ta", "4h", 0, 0.168, 0.5], ["N", "4i", 0.2308, 0, 0.7377], ["N", "8j", 0.2479, 0.1743, 0.2672]], "relaxed_in": "r²SCAN", "starting_structure": "a guess, made by putting other elements into another crystal's structure, and relaxing or resizing it with learned potentials"}, "ground_state": {"method": "r²SCAN", "program": "our DFT code", "energy_above_hull_meV_per_atom": 0, "magnetic_order": "none"}, "notes_on_the_results": {"notes": ["For the interpolation, each force constant, apart from the dipoles' part, which is summed by Ewald's method, is shared among its pair's periodic images, with weights that fall as the seventh power of their distance, and the shares are then adjusted to meet Born and Huang's conditions of rotational invariance and zero stress. That leaves the modes at the superlattice's own wavevectors as they were calculated.", "There are imaginary modes at 4 of the 6 wavevectors that were calculated. The lowest calculated mode is 39i cm⁻¹ at the zone-boundary point q = (1, 0, 0) ≡ (0, 1, 0). It has 99% of its kinetic energy on Ta, and moves the atoms mostly along a. Ta moves furthest. So the crystal would distort at 0 K, unless zero-point motion prevents it. Heat can make such a structure stable, which harmonic phonons can't show.", "The sums over the modes don't count as values, since they need every mode to be real. With every imaginary mode, which is 0.8% of all, taken as a real one of the same size, the sums over the zone give a mean frequency of 393 cm⁻¹, a zero-point energy of 73.2 meV per atom, and at 298 K an entropy of 17.1 and a heat capacity of 18.2 J/(K·mol of atoms).", "The dispersion's lines are in the reciprocal axes of the conventional cell, and run from Γ up to the wave that doubles the primitive cell. A point with * is interpolated, which is least sure for the lowest branches, and can make a real mode imaginary, or an imaginary one real. At ζ = 0 the longitudinal modes have their shift for that direction."]}, "run_times": {"this_property": ["Our DFT code, r²SCAN single point, 27 runs (12 atoms, 192 k-points): 18 to 32 s each on 4 vCPUs (AMD EPYC), summing to 13 min.", "Our DFT code, r²SCAN single point, 72 runs (24 atoms, 96 k-points): 12 to 25 s each on 16 vCPUs (AMD EPYC), summing to 20 min.", "Our DFT code, r²SCAN DFPT permittivity and Born charges with their ground state (12 atoms, 5×5×5 k-mesh, further k-points of its own for the field's response): 19 s on 16 vCPUs (AMD EPYC).", "phonopy, phonon spectrum and thermal properties from given force constants (12 atoms): 4 s on 4 vCPUs (AMD EPYC).", "phonopy, phonon spectrum and thermal properties from given force constants (12 atoms): 27 s on 1 vCPU (Intel Xeon).", "phonopy, phonon density of states from given force constants (12 atoms): 10 s on 1 vCPU (Intel Xeon).", "phonopy, phonon dispersion from given force constants (12 atoms): 1 s on 1 vCPU (Intel Xeon).", "Together these used 6.2 vCPU-hours."]}}